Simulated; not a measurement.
{"material": "amorphous Si₅₆Al₄₄ oxynitride with 11% N", "family": "silicate, aluminate and oxynitride glasses", "design": {"Al": 44, "Mg": 0, "Sr": 0, "La": 0, "Y": 0, "Sc": 0, "Ta": 0, "Ti": 0, "nitrogen": 11}, "nominal_atomic_percent": {"Si": 20.84, "Al": 16.37, "O": 55.88, "N": 6.91}, "method": "One small cell of this glass, which a learned potential quenched from the melt. r²SCAN in the DFT code relaxed the atoms without spin, in a cell whose volume the potential had set, and HSE06 was run on the result. A gap lies between a cell's highest filled and lowest empty levels at Γ, so tail and defect states count. The formation energy is from the elements' crystals and O₂ and N₂ molecules, with no correction. The quench is many orders of magnitude faster than any real melt's, and the glass has no hydrogen or pores, so a deposited film may be denser or lighter. This composition may crystallise, unmix or lose nitrogen when it is really melted.", "check_against_measurements": "None of these values has been checked against measurements.", "atoms_in_the_cell": {"Al": 14, "N": 6, "O": 46, "Si": 17}, "shows_crystalline_order": false, "formation_energy_ev_per_atom": -2.729, "r2scan_gap_ev": 3.602, "hse06_gap_ev": 4.559, "relaxation": {"converged": true, "steps": 6, "energy_change_ev": -0.12, "largest_force_left_ev_per_angstrom": 0.026}, "structure_from_the_learned_potential": {"cubic_cell_side_angstrom": 10.25, "positions_angstrom": {"Al": [[4.232, 2.211, 3.46], [2.069, 5.732, 6.78], [4.566, 4.838, 5.187], [0.83, 7.457, 9.24], [2.756, 7.085, 1.152], [1.925, 10.034, 7.765], [8.369, 6.238, 10.148], [8.603, 8.26, 7.874], [0.672, 5.196, 1.364], [6.6, 6.993, 2.23], [8.108, 1.515, 1.389], [1.355, 3.708, 4.464], [6.438, 3.635, 2.641], [2.472, 0.767, 5.086]], "N": [[0.517, 5.314, 3.299], [5.16, 4.134, 9.569], [9.63, 1.26, 0.463], [1.411, 6.842, 5.495], [2.336, 7.564, 2.867], [0.793, 9.299, 9.022]], "O": [[8.082, 9.407, 9.128], [5.207, 8.775, 5.889], [6.412, 0.793, 6.629], [2.166, 0.04, 3.531], [9.111, 5.479, 1.361], [3.583, 9.779, 8.151], [1.799, 9.487, 6.032], [4.286, 0.898, 5.094], [10.097, 2.768, 4.409], [2.967, 3.168, 8.362], [1.371, 4.033, 6.341], [9.349, 7.074, 9.011], [0.195, 8.697, 4.038], [7.163, 10.153, 1.391], [5.542, 6.224, 5.536], [1.756, 1.222, 10.159], [1.112, 6.672, 0.575], [3.751, 5.01, 6.883], [2.602, 2.476, 4.224], [7.73, 4.9, 9.347], [5.555, 9.284, 9.781], [0.933, 3.639, 0.8], [9.688, 8.556, 6.581], [7.149, 2.961, 0.866], [0.388, 2.857, 8.577], [4.685, 3.235, 1.889], [8.088, 4.358, 3.607], [6.004, 5.32, 1.798], [8.032, 6.848, 3.23], [0.743, 9.337, 1.507], [7.311, 7.533, 0.614], [2.929, 5.112, 4.307], [3.389, 8.048, 10.17], [7.795, 2.806, 5.78], [7.235, 7.524, 7.133], [5.585, 8.363, 2.452], [5.365, 3.548, 4.181], [6.585, 10.105, 4.151], [7.746, 2.075, 3.097], [4.802, 7.394, 8.002], [1.731, 6.416, 8.258], [5.392, 3.275, 6.958], [4.9, 0.855, 2.507], [1.838, 1.433, 6.806], [3.385, 5.468, 1.141], [7.217, 2.484, 8.488]], "Si": [[4.339, 3.955, 8.047], [0.659, 8.359, 5.584], [5.609, 0.004, 5.461], [7.046, 9.098, 0.024], [1.603, 2.881, 7.517], [4.662, 4.563, 0.944], [1.851, 6.359, 3.95], [8.52, 2.875, 4.332], [1.407, 9.02, 2.965], [6.747, 2.331, 6.943], [0.567, 2.378, 10.158], [6.847, 3.613, 9.606], [4.291, 8.616, 8.983], [9.03, 5.62, 3.041], [5.931, 9.915, 2.668], [0.617, 0.004, 0.164], [5.732, 7.416, 6.622]]}}, "structure_relaxed_by_dft": {"cubic_cell_side_angstrom": 10.25, "positions_angstrom": {"Al": [[4.203, 2.172, 3.466], [2.06, 5.744, 6.785], [4.559, 4.859, 5.18], [0.846, 7.437, 9.235], [2.76, 7.09, 1.153], [1.926, 10.053, 7.788], [8.384, 6.231, 10.134], [8.612, 8.261, 7.879], [0.689, 5.186, 1.367], [6.612, 7.005, 2.22], [8.112, 1.498, 1.379], [1.341, 3.728, 4.469], [6.414, 3.633, 2.636], [2.466, 0.765, 5.11]], "N": [[0.516, 5.322, 3.313], [5.168, 4.144, 9.552], [9.653, 1.247, 0.488], [1.428, 6.871, 5.508], [2.362, 7.569, 2.874], [0.82, 9.275, 9.036]], "O": [[8.108, 9.408, 9.145], [5.197, 8.777, 5.874], [6.419, 0.772, 6.625], [2.222, 0.057, 3.529], [9.125, 5.476, 1.36], [3.584, 9.782, 8.147], [1.795, 9.507, 6.048], [4.291, 0.91, 5.08], [10.08, 2.77, 4.41], [2.942, 3.211, 8.383], [1.353, 4.044, 6.35], [9.364, 7.054, 8.996], [0.233, 8.732, 4.045], [7.15, 10.143, 1.388], [5.547, 6.237, 5.52], [1.763, 1.214, 10.129], [1.111, 6.67, 0.591], [3.756, 5.006, 6.863], [2.58, 2.48, 4.233], [7.734, 4.886, 9.352], [5.564, 9.26, 9.749], [0.937, 3.605, 0.859], [9.683, 8.552, 6.578], [7.145, 2.946, 0.847], [0.386, 2.889, 8.614], [4.68, 3.237, 1.884], [8.089, 4.37, 3.601], [5.993, 5.317, 1.802], [8.038, 6.864, 3.228], [0.81, 9.349, 1.511], [7.309, 7.516, 0.599], [2.905, 5.102, 4.307], [3.385, 8.038, 10.162], [7.765, 2.808, 5.765], [7.216, 7.543, 7.165], [5.566, 8.355, 2.441], [5.339, 3.549, 4.175], [6.569, 10.111, 4.137], [7.729, 2.095, 3.085], [4.769, 7.385, 7.974], [1.757, 6.37, 8.289], [5.372, 3.234, 6.977], [4.875, 0.836, 2.481], [1.828, 1.456, 6.838], [3.371, 5.449, 1.126], [7.243, 2.48, 8.472]], "Si": [[4.326, 3.956, 8.036], [0.653, 8.387, 5.592], [5.601, 10.25, 5.452], [7.047, 9.084, 0.005], [1.584, 2.906, 7.535], [4.649, 4.549, 0.934], [1.862, 6.381, 3.962], [8.509, 2.889, 4.325], [1.446, 9.041, 2.975], [6.736, 2.313, 6.938], [0.585, 2.368, 10.179], [6.851, 3.603, 9.589], [4.283, 8.604, 8.966], [9.032, 5.633, 3.032], [5.916, 9.911, 2.658], [0.646, 10.236, 0.161], [5.726, 7.427, 6.623]]}}, "run_times": ["a learned potential's quench at 7 K/ps in LAMMPS, 4 melts to a run, 4 runs (398 to 403 atoms): 4,027 to 4,155 s each on 4 vCPUs (AMD EPYC).", "a learned potential's quench of 6 small cells in LAMMPS (78 atoms): 203 s on 4 vCPUs (AMD EPYC).", "r²SCAN relaxation, 6 runs (78 to 83 atoms): 14 to 45 s each on 16 vCPUs (AMD EPYC).", "r²SCAN single point, 6 runs (78 to 83 atoms): 8 to 11 s each on 16 vCPUs (AMD EPYC).", "HSE06 single point, 6 runs (78 to 83 atoms): 13 to 28 s each on 16 vCPUs (AMD EPYC)."]}